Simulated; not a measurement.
{"material": "P2₁/m Zn₃Mo₂O₉(101) on R-3c GaBO₃(10-14)", "family": "junctions of semiconductors and insulators", "design": {"substrate": "GaBO3", "film": "Zn3Mo2O9", "fit": 1}, "method": "One abrupt interface between two stoichiometric slabs in vacuum, at 0 K, with the film strained to the substrate. Indices are on the axes of each space group's standard setting. Each crystal was relaxed beforehand in r²SCAN+rVV10 in VASP. The learned potential PET-MAD ranked its faces and endings, and with D3 chose the arrangement, and but for magnetic metals and some other magnets set the film's thinning and inner displacements and each slab's far face, which DFT holds as they are. r²SCAN+rVV10 in our DFT code (PAW, 480 eV, dipole correction) relaxed up to 6 Å on each side of the interface, and the same atoms of each slab alone, for up to three pairs of endings. The values are those of the pair with the highest work of separation less the cost of its two cuts, which is the potential's less what the bare slabs gain in DFT. Band edges are those of the unstrained bulk crystals in HSE06, plus any spin–orbit shift from r²SCAN in VASP, lined up by the atoms' potentials in each slab's middle, and followed to the interface along any field there.", "check_against_measurements": {"summary": "The valence offsets were compared with published measurements on 103 pairs, whatever face was measured, and the conduction offsets on 40, many of them derived from measured gaps. They were 0.91 and 0.93 eV off (root mean square). Half of the valence offsets were within 0.38 eV, but 19 missed by over 1 eV, and the worst by 3.9 eV. Sorted afterwards, those with a face that is said to be made neutral by a partly filled plane, or with a warning of a field, did no better than predicting no change, and those with a gap of over 6 eV were about 1.2 eV off. The work and the dipole are unchecked. About a fifth of the library was added after this comparison: most of its magnets, ordered alloys and semimetals, every crystal of over 24 atoms, and those with Pr, Nd or a noble gas.", "properties": {"valence offset": {"bar": "missed, with a mean error in a change of 0.92 eV, against a bar of 0.35 and 1.76 for predicting no change", "least_change_taken_as_resolved": "0.95 eV"}, "conduction offset": {"bar": "missed, with a mean error in a change of 0.70 eV, against a bar of 0.35 and 1.42 for predicting no change", "least_change_taken_as_resolved": "0.95 eV"}}}, "known_limit": "Our DFT code often warns that a k-mesh, which is shifted off Γ, lacks the crystal's symmetry. For 107 bulk crystals with that warning, the HSE06 gaps were within 0.1 eV of VASP's. Its effect on the slabs is untested.", "warnings": ["Only those faces of Zn₃Mo₂O₉ that have small cells were tried, so it may have one of lower energy.", "Nothing tests how far the two crystals would react in time, or whether this interface could be grown. Other faces, endings or oxygen contents can give very different values."], "caution": "Some of these results are doubtful; see the notes after them.", "substrate": {"formula": "GaBO3", "space_group": "R-3c", "lattice_lengths_A": [4.572, 4.572, 14.143], "face": "(10-14)", "cells_in_the_ending": 1, "outer_planes_before_relaxing": "O₂, Ga₂B₂O₂ at 0.8 Å, O₂ at 1.6 Å, O₂ at 2.6 Å", "on_the_relaxed_bare_face": "each element's outermost atom lies at a depth of 0.0 Å for O, 0.7 Å for B and 0.9 Å for Ga", "hse06_gap_eV": 6.31, "r2scan_rvv10_gap_without_spin_orbit_coupling_eV": 5.06, "spin_orbit_coupling_included": true, "bare_ionisation_energy_eV": 9.39, "bare_electron_affinity_eV": 3.08}, "film": {"formula": "Zn3Mo2O9", "space_group": "P2_1/m", "lattice_lengths_A": [7.721, 7.091, 8.348], "face": "(101)", "cells_in_the_ending": 1, "outer_planes_before_relaxing": "ZnO₂, O at 0.3 Å, MoO at 1.0 Å, ZnMoO₄ at 1.6 Å (the cut goes through a plane of Zn₂O₄, and leaves it partly filled, with ZnO₂)", "on_the_relaxed_bare_face": "each element's outermost atom lies at a depth of 0.0 Å for O, 0.3 Å for Zn and 0.9 Å for Mo", "note": "The lattice lengths are the unstrained crystal's, and the bare levels the strained film's.", "hse06_gap_eV": 4.4, "r2scan_rvv10_gap_without_spin_orbit_coupling_eV": 3.17, "spin_orbit_coupling_included": true, "bare_ionisation_energy_eV": 7.85, "bare_electron_affinity_eV": 3.44}, "fit": "1 cell of Zn₃Mo₂O₉(101) on 3 of GaBO₃(10-14), with [010] along [20-2-1], in 97.1 Å² and 350 atoms; the film is strained by −0.1% and −0.2% in the plane and +0.2% along its normal", "values": {"valence_offset_eV": 1.16, "conduction_offset_eV": -0.74, "work_of_separation_J_per_m2": 0.83, "shortest_distance_across_A": 1.93, "interface_dipole_eV": -0.38, "alignment": "straddling (type I), with the lower conduction edge in Zn₃Mo₂O₉ and the higher valence edge in Zn₃Mo₂O₉"}, "standard_errors": {}, "definitions": {"valence_offset_eV": "The film's valence edge less the substrate's.", "conduction_offset_eV": "The film's conduction edge less the substrate's.", "work_of_separation_J_per_m2": "The energy to part the interface into two relaxed slabs, with the film still strained.", "shortest_distance_across_A": "The shortest distance between an atom of the substrate and one of the film.", "interface_dipole_eV": "How far joining raises the film's levels against the substrate's, from where a common vacuum level puts them."}, "search": ["the learned potential PET-MAD, with D3's dispersion, relaxed 32 placings, and has a work of separation of 0.79 J/m² for this one", "GaBO₃ ends, before relaxing and in one cell of its face, in O₂, Ga₂B₂O₂ at 0.8 Å, O₂ at 1.6 Å, O₂ at 2.6 Å", "Zn₃Mo₂O₉ ends, before relaxing and in one cell of its face, in ZnO₂, O at 0.3 Å, MoO at 1.0 Å, ZnMoO₄ at 1.6 Å (the cut goes through a plane of Zn₂O₄, and leaves it partly filled, with ZnO₂)"], "other_endings": [], "bonding": "shortest distance across 1.93 Å (O–Ga, the film's atom first); contacts within 1.17 times their covalent radii and 0.7 Å of both atoms' shortest: O–Ga 4.1 per nm² at 1.93–2.03 Å, Zn–O 2.1 per nm² at 2.00–2.13 Å, Mo–O 3.1 per nm² at 2.32–2.57 Å", "structure": {"cell_A": [[0.0, 7.078, 0.0], [-13.715, 0.0, 0.0], [0.0, 0.0, 53.76]], "symbols": "O O Ga Ga B B O O O O O O Ga Ga B B O O O O O O Ga Ga B B O O O O O O Ga Ga B B O O O O O O Ga Ga B B O O O O O O Ga Ga B B O O O O O O Ga Ga B B O O O O O O Ga Ga B B O O O O O O Ga Ga B B O O O O O O Ga Ga B B O O O O O O Ga Ga B B O O O O O O Ga Ga B B O O O O O O Ga Ga B B O O O O O O Ga Ga B B O O O O O O Ga Ga B B O O O O O O Ga Ga B B O O O O O O Ga Ga B B O O O O O O Ga Ga B B O O O O O O Ga Ga B B O O O O O O Ga Ga B B O O O O O O Ga Ga B B O O O O O O Zn O O Mo O O Zn Mo O O O Zn Zn O O O Mo Zn O O Mo O O Zn O O O O Zn O O Mo O O Zn Mo O O O Zn Zn O O O Mo Zn O O Mo O O Zn O O O O Zn O O Mo O O Zn Mo O O O Zn Zn O O O Mo Zn O O Mo O O Zn O O O O Zn O O Mo O O Zn Mo O O O Zn Zn O O O Mo Zn O O Mo O O Zn O O O O Zn O O Mo O O Zn Mo O O O Zn Zn O O O Mo Zn O O Mo O O Zn O O", "substrate_atoms": 210, "positions_from_the_learned_potential_A": [[-7.66, 4.34, 7.42], [-6.06, 0.8, 7.42], [-4.65, 7.06, 8.32], [-4.49, 3.52, 8.32], [-6.78, 1.7, 8.11], [-6.93, 5.24, 8.11], [-8.18, 1.72, 8.08], [-5.53, 5.26, 8.08], [-6.13, 2.64, 8.95], [-7.59, 6.18, 8.95], [-5.28, 0.25, 10.13], [-8.44, 3.79, 10.12], [-6.84, 2.92, 10.84], [-6.88, 6.46, 10.84], [-4.57, 4.7, 10.88], [-4.58, 1.16, 10.89], [-5.94, 4.7, 10.84], [-7.77, 1.16, 10.84], [-8.45, 5.59, 11.66], [-5.26, 2.05, 11.66], [-7.55, 3.22, 12.71], [-6.17, 6.76, 12.71], [-4.57, 5.88, 13.5], [-4.57, 2.34, 13.5], [-6.86, 0.57, 13.5], [-6.86, 4.11, 13.5], [-8.24, 0.57, 13.5], [-5.48, 4.11, 13.5], [-6.17, 1.46, 14.29], [-7.55, 5.0, 14.29], [-5.26, 6.18, 15.34], [-8.45, 2.64, 15.34], [-6.86, 1.76, 16.14], [-6.86, 5.3, 16.14], [-4.57, 3.53, 16.14], [-4.57, 7.07, 16.14], [-5.95, 3.53, 16.14], [-7.77, 7.07, 16.14], [-8.45, 4.42, 16.93], [-5.26, 0.88, 16.93], [-7.55, 2.05, 17.98], [-6.17, 5.59, 17.98], [-4.57, 4.71, 18.77], [-4.57, 1.17, 18.77], [-6.86, 6.48, 18.77], [-6.86, 2.94, 18.77], [-8.24, 6.48, 18.77], [-5.48, 2.94, 18.77], [-6.17, 0.29, 19.57], [-7.55, 3.83, 19.57], [-5.26, 5.0, 20.62], [-8.46, 1.47, 20.63], [-6.87, 0.6, 21.41], [-6.86, 4.13, 21.42], [-4.57, 2.37, 21.39], [-4.58, 5.89, 21.4], [-5.94, 2.36, 21.41], [-7.77, 5.89, 21.43], [-8.46, 3.26, 22.22], [-5.26, 6.8, 22.17], [-7.56, 0.86, 23.26], [-6.15, 4.39, 23.27], [-9.12, 3.61, 24.06], [-9.14, 7.06, 24.08], [-6.78, 5.31, 24.11], [-6.93, 1.78, 24.09], [-8.16, 5.33, 24.15], [-5.55, 1.8, 24.08], [-6.01, 6.17, 24.83], [-7.66, 2.63, 24.87], [-3.08, 4.34, 7.42], [-1.49, 0.8, 7.42], [-0.08, 7.06, 8.32], [-13.63, 3.52, 8.32], [-2.21, 1.7, 8.11], [-2.36, 5.24, 8.11], [-3.61, 1.72, 8.08], [-0.96, 5.26, 8.08], [-1.56, 2.64, 8.95], [-3.01, 6.18, 8.95], [-0.7, 0.25, 10.13], [-3.87, 3.79, 10.12], [-2.26, 2.92, 10.84], [-2.31, 6.46, 10.84], [-13.71, 4.7, 10.88], [-0.0, 1.16, 10.89], [-1.37, 4.7, 10.84], [-3.2, 1.16, 10.84], [-3.88, 5.59, 11.66], [-0.69, 2.05, 11.66], [-2.97, 3.22, 12.71], [-1.6, 6.76, 12.71], [-0.0, 5.88, 13.5], [-0.0, 2.34, 13.5], [-2.29, 0.57, 13.5], [-2.29, 4.11, 13.5], [-3.66, 0.57, 13.5], [-0.91, 4.11, 13.5], [-1.6, 1.46, 14.29], [-2.97, 5.0, 14.29], [-0.69, 6.18, 15.34], [-3.88, 2.64, 15.34], [-2.29, 1.76, 16.14], [-2.29, 5.3, 16.14], [-0.0, 3.53, 16.14], [-0.0, 7.07, 16.14], [-1.38, 3.53, 16.14], [-3.19, 7.07, 16.14], [-3.88, 4.42, 16.93], [-0.69, 0.88, 16.93], [-2.97, 2.05, 17.98], [-1.6, 5.59, 17.98], [-0.0, 4.71, 18.77], [-0.0, 1.17, 18.77], [-2.29, 6.48, 18.77], [-2.29, 2.94, 18.77], [-3.66, 6.48, 18.77], [-0.91, 2.94, 18.77], [-1.6, 0.29, 19.57], [-2.97, 3.83, 19.57], [-0.69, 4.99, 20.61], [-3.88, 1.47, 20.61], [-2.31, 0.6, 21.39], [-2.28, 4.13, 21.42], [-13.71, 2.35, 21.37], [-13.71, 5.89, 21.37], [-1.36, 2.36, 21.42], [-3.2, 5.88, 21.45], [-3.87, 3.26, 22.18], [-0.7, 6.8, 22.13], [-2.96, 0.88, 23.25], [-1.56, 4.4, 23.33], [-4.54, 3.56, 23.99], [-4.6, 0.1, 23.96], [-2.19, 5.36, 24.15], [-2.31, 1.77, 24.1], [-3.59, 5.34, 24.2], [-0.93, 1.79, 24.15], [-1.47, 6.29, 24.82], [-3.05, 2.64, 24.84], [-12.23, 4.34, 7.42], [-10.63, 0.8, 7.42], [-9.23, 7.06, 8.32], [-9.06, 3.52, 8.32], [-11.36, 1.7, 8.11], [-11.5, 5.24, 8.11], [-12.75, 1.72, 8.08], [-10.11, 5.26, 8.08], [-10.7, 2.64, 8.95], [-12.16, 6.18, 8.95], [-9.85, 0.25, 10.13], [-13.01, 3.79, 10.12], [-11.41, 2.92, 10.84], [-11.45, 6.46, 10.84], [-9.14, 4.7, 10.88], [-9.15, 1.16, 10.89], [-10.51, 4.7, 10.84], [-12.35, 1.16, 10.84], [-13.03, 5.59, 11.66], [-9.84, 2.05, 11.66], [-12.12, 3.22, 12.71], [-10.74, 6.76, 12.71], [-9.14, 5.88, 13.5], [-9.14, 2.34, 13.5], [-11.43, 0.57, 13.5], [-11.43, 4.11, 13.5], [-12.81, 0.57, 13.5], [-10.05, 4.11, 13.5], [-10.74, 1.46, 14.29], [-12.12, 5.0, 14.29], [-9.83, 6.18, 15.34], [-13.03, 2.64, 15.34], [-11.43, 1.76, 16.14], [-11.43, 5.3, 16.14], [-9.14, 3.53, 16.14], [-9.14, 7.07, 16.14], [-10.52, 3.53, 16.14], [-12.34, 7.07, 16.14], [-13.03, 4.42, 16.93], [-9.83, 0.88, 16.93], [-12.12, 2.05, 17.98], [-10.74, 5.59, 17.98], [-9.14, 4.71, 18.77], [-9.14, 1.17, 18.77], [-11.43, 6.48, 18.77], [-11.43, 2.94, 18.77], [-12.81, 6.48, 18.77], [-10.05, 2.94, 18.77], [-10.74, 0.29, 19.57], [-12.12, 3.83, 19.57], [-9.83, 5.01, 20.63], [-13.01, 1.45, 20.61], [-11.42, 0.58, 21.44], [-11.4, 4.13, 21.41], [-9.14, 2.35, 21.44], [-9.14, 5.9, 21.43], [-10.52, 2.34, 21.47], [-12.34, 5.89, 21.44], [-13.0, 3.26, 22.13], [-9.84, 6.78, 22.23], [-12.15, 0.83, 23.34], [-10.74, 4.44, 23.3], [-13.65, 3.52, 23.91], [-0.07, 0.0, 23.9], [-11.4, 5.29, 24.17], [-11.52, 1.8, 24.16], [-12.78, 5.32, 24.21], [-10.13, 1.74, 24.23], [-10.66, 6.13, 24.97], [-12.23, 2.73, 24.81], [-7.98, 4.11, 46.34], [-7.98, 0.11, 46.34], [-8.22, 2.11, 45.99], [-4.46, 5.64, 46.12], [-10.07, 2.11, 45.5], [-8.14, 5.65, 45.44], [-2.24, 4.12, 45.12], [-2.25, 0.1, 45.13], [-2.52, 2.11, 44.73], [-3.23, 5.65, 44.96], [-13.23, 5.65, 44.7], [-9.76, 5.65, 44.73], [-7.16, 2.1, 44.39], [-0.24, 0.24, 44.3], [-0.23, 3.98, 44.29], [-7.01, 5.65, 44.09], [-4.33, 2.11, 44.27], [-0.74, 2.11, 44.02], [-10.82, 2.11, 43.9], [-11.5, 5.66, 43.89], [-11.85, 3.54, 43.76], [-11.85, 0.68, 43.74], [-5.81, 2.11, 43.3], [-4.0, 5.65, 43.37], [-9.58, 2.13, 42.66], [-5.78, 5.65, 42.56], [-5.92, 3.54, 42.27], [-5.92, 0.68, 42.26], [-0.76, 4.2, 42.24], [-0.8, 0.01, 42.25], [-0.96, 2.1, 42.06], [-11.02, 5.65, 41.94], [-2.78, 2.1, 41.34], [-0.96, 5.64, 41.23], [-8.75, 4.24, 40.84], [-8.75, 0.02, 40.85], [-9.05, 2.11, 40.78], [-9.79, 5.66, 40.69], [-6.0, 5.64, 40.59], [-2.56, 5.62, 40.55], [-13.52, 2.09, 40.53], [-6.67, 0.34, 40.22], [-6.66, 3.88, 40.22], [-13.53, 5.67, 39.91], [-10.77, 2.13, 39.89], [-7.33, 2.11, 39.84], [-3.54, 2.1, 39.74], [-4.29, 5.65, 39.66], [-4.59, 3.52, 39.59], [-4.58, 0.66, 39.59], [-12.38, 2.11, 39.19], [-10.55, 5.65, 39.11], [-2.31, 2.13, 38.49], [-12.36, 5.64, 38.36], [-12.58, 3.53, 38.15], [-12.61, 0.68, 38.15], [-7.25, 4.23, 38.11], [-7.21, 7.07, 38.1], [-7.47, 2.11, 37.89], [-3.79, 5.62, 37.77], [-9.27, 2.11, 37.15], [-7.44, 5.65, 37.06], [-1.52, 4.24, 36.66], [-1.53, 0.02, 36.67], [-1.82, 2.11, 36.6], [-2.56, 5.66, 36.51], [-12.49, 5.64, 36.41], [-9.06, 5.62, 36.37], [-6.29, 2.09, 36.35], [-13.16, 0.34, 36.04], [-13.16, 3.88, 36.04], [-6.31, 5.67, 35.73], [-3.54, 2.13, 35.71], [-0.11, 2.11, 35.66], [-10.03, 2.1, 35.56], [-10.78, 5.65, 35.48], [-11.08, 3.52, 35.41], [-11.07, 0.66, 35.41], [-5.16, 2.11, 35.01], [-3.33, 5.65, 34.93], [-8.81, 2.13, 34.31], [-5.13, 5.64, 34.18], [-5.36, 3.53, 33.97], [-5.39, 0.68, 33.97], [-0.02, 4.23, 33.93], [-13.7, 7.07, 33.92], [-0.24, 2.11, 33.71], [-10.28, 5.62, 33.59], [-2.05, 2.11, 32.97], [-0.22, 5.65, 32.88], [-8.01, 4.24, 32.48], [-8.02, 0.02, 32.48], [-8.31, 2.11, 32.42], [-9.06, 5.66, 32.33], [-5.26, 5.64, 32.23], [-1.83, 5.62, 32.19], [-12.78, 2.09, 32.17], [-5.93, 0.34, 31.86], [-5.93, 3.88, 31.86], [-12.8, 5.67, 31.54], [-10.03, 2.13, 31.53], [-6.6, 2.11, 31.48], [-2.81, 2.1, 31.38], [-3.55, 5.65, 31.3], [-3.79, 3.57, 31.14], [-3.93, 0.72, 31.31], [-11.65, 2.1, 30.84], [-9.82, 5.66, 30.75], [-1.54, 1.91, 30.18], [-11.6, 5.66, 29.94], [-11.81, 3.57, 29.84], [-11.88, 0.65, 29.83], [-6.73, 4.19, 29.83], [-6.95, 0.03, 29.9], [-6.75, 2.1, 29.49], [-2.91, 5.99, 29.54], [-8.11, 2.27, 28.06], [-7.07, 5.66, 28.87], [-0.69, 4.3, 28.64], [-0.76, 7.07, 27.92], [-1.07, 2.07, 28.29], [-1.78, 5.64, 28.25], [-11.71, 5.63, 27.9], [-8.61, 5.58, 28.04], [-5.38, 1.85, 28.07], [-12.35, 0.47, 27.74], [-12.5, 3.89, 27.8], [-5.76, 5.82, 27.75], [-2.81, 2.43, 27.61], [-13.12, 2.2, 27.48], [-9.09, 1.96, 26.64], [-10.05, 5.5, 26.75], [-9.64, 3.67, 26.02], [-10.56, 1.34, 27.33], [-4.28, 2.12, 26.74], [-2.78, 5.18, 26.91], [-8.54, 0.41, 25.9], [-4.59, 5.58, 26.25], [-5.01, 3.62, 25.97], [-4.14, 0.49, 25.93]], "relaxed_positions_A": [[-7.66, 4.34, 7.42], [-6.06, 0.8, 7.42], [-4.65, 7.06, 8.32], [-4.49, 3.52, 8.32], [-6.78, 1.7, 8.11], [-6.93, 5.24, 8.11], [-8.18, 1.72, 8.08], [-5.53, 5.26, 8.08], [-6.13, 2.64, 8.95], [-7.59, 6.18, 8.95], [-5.28, 0.25, 10.13], [-8.44, 3.79, 10.12], [-6.84, 2.92, 10.84], [-6.88, 6.46, 10.84], [-4.57, 4.7, 10.88], [-4.58, 1.16, 10.89], [-5.94, 4.7, 10.84], [-7.77, 1.16, 10.84], [-8.45, 5.59, 11.66], [-5.26, 2.05, 11.66], [-7.55, 3.22, 12.71], [-6.17, 6.76, 12.71], [-4.57, 5.88, 13.5], [-4.57, 2.34, 13.5], [-6.86, 0.57, 13.5], [-6.86, 4.11, 13.5], [-8.24, 0.57, 13.5], [-5.48, 4.11, 13.5], [-6.17, 1.46, 14.29], [-7.55, 5.0, 14.29], [-5.26, 6.18, 15.34], [-8.45, 2.64, 15.34], [-6.86, 1.76, 16.14], [-6.86, 5.3, 16.14], [-4.57, 3.53, 16.14], [-4.57, 7.07, 16.14], [-5.95, 3.53, 16.14], [-7.77, 7.07, 16.14], [-8.45, 4.42, 16.93], [-5.26, 0.88, 16.93], [-7.55, 2.05, 17.98], [-6.17, 5.59, 17.98], [-4.57, 4.71, 18.77], [-4.57, 1.17, 18.77], [-6.86, 6.48, 18.77], [-6.86, 2.94, 18.77], [-8.24, 6.48, 18.77], [-5.48, 2.94, 18.77], [-6.17, 0.29, 19.57], [-7.55, 3.83, 19.57], [-5.26, 5.0, 20.61], [-8.46, 1.47, 20.62], [-6.87, 0.59, 21.42], [-6.86, 4.12, 21.43], [-4.57, 2.37, 21.39], [-4.57, 5.89, 21.4], [-5.95, 2.36, 21.4], [-7.77, 5.89, 21.42], [-8.46, 3.26, 22.21], [-5.26, 6.8, 22.16], [-7.57, 0.87, 23.25], [-6.15, 4.39, 23.26], [-9.13, 3.62, 24.06], [-9.14, 7.06, 24.08], [-6.78, 5.32, 24.1], [-6.93, 1.77, 24.08], [-8.17, 5.33, 24.12], [-5.55, 1.8, 24.06], [-6.02, 6.18, 24.82], [-7.66, 2.62, 24.87], [-3.08, 4.34, 7.42], [-1.49, 0.8, 7.42], [-0.08, 7.06, 8.32], [-13.63, 3.52, 8.32], [-2.21, 1.7, 8.11], [-2.36, 5.24, 8.11], [-3.61, 1.72, 8.08], [-0.96, 5.26, 8.08], [-1.56, 2.64, 8.95], [-3.01, 6.18, 8.95], [-0.7, 0.25, 10.13], [-3.87, 3.79, 10.12], [-2.26, 2.92, 10.84], [-2.31, 6.46, 10.84], [-13.71, 4.7, 10.88], [-0.0, 1.16, 10.89], [-1.37, 4.7, 10.84], [-3.2, 1.16, 10.84], [-3.88, 5.59, 11.66], [-0.69, 2.05, 11.66], [-2.97, 3.22, 12.71], [-1.6, 6.76, 12.71], [0.0, 5.88, 13.5], [0.0, 2.34, 13.5], [-2.29, 0.57, 13.5], [-2.29, 4.11, 13.5], [-3.66, 0.57, 13.5], [-0.91, 4.11, 13.5], [-1.6, 1.46, 14.29], [-2.97, 5.0, 14.29], [-0.69, 6.18, 15.34], [-3.88, 2.64, 15.34], [-2.29, 1.76, 16.14], [-2.29, 5.3, 16.14], [0.0, 3.53, 16.14], [0.0, 7.07, 16.14], [-1.38, 3.53, 16.14], [-3.19, 7.07, 16.14], [-3.88, 4.42, 16.93], [-0.69, 0.88, 16.93], [-2.97, 2.05, 17.98], [-1.6, 5.59, 17.98], [0.0, 4.71, 18.77], [0.0, 1.17, 18.77], [-2.29, 6.48, 18.77], [-2.29, 2.94, 18.77], [-3.66, 6.48, 18.77], [-0.91, 2.94, 18.77], [-1.6, 0.29, 19.57], [-2.97, 3.83, 19.57], [-0.69, 4.99, 20.6], [-3.88, 1.47, 20.6], [-2.31, 0.6, 21.4], [-2.28, 4.13, 21.42], [-13.71, 2.36, 21.36], [-13.71, 5.89, 21.36], [-1.37, 2.36, 21.41], [-3.19, 5.88, 21.43], [-3.88, 3.26, 22.17], [-0.7, 6.8, 22.11], [-2.96, 0.88, 23.24], [-1.56, 4.4, 23.31], [-4.54, 3.56, 24.0], [-4.6, 0.09, 23.97], [-2.19, 5.36, 24.14], [-2.3, 1.77, 24.09], [-3.59, 5.34, 24.17], [-0.92, 1.79, 24.13], [-1.47, 6.29, 24.79], [-3.04, 2.64, 24.82], [-12.23, 4.34, 7.42], [-10.63, 0.8, 7.42], [-9.23, 7.06, 8.32], [-9.06, 3.52, 8.32], [-11.36, 1.7, 8.11], [-11.5, 5.24, 8.11], [-12.75, 1.72, 8.08], [-10.11, 5.26, 8.08], [-10.7, 2.64, 8.95], [-12.16, 6.18, 8.95], [-9.85, 0.25, 10.13], [-13.01, 3.79, 10.12], [-11.41, 2.92, 10.84], [-11.45, 6.46, 10.84], [-9.14, 4.7, 10.88], [-9.15, 1.16, 10.89], [-10.51, 4.7, 10.84], [-12.35, 1.16, 10.84], [-13.03, 5.59, 11.66], [-9.84, 2.05, 11.66], [-12.12, 3.22, 12.71], [-10.74, 6.76, 12.71], [-9.14, 5.88, 13.5], [-9.14, 2.34, 13.5], [-11.43, 0.57, 13.5], [-11.43, 4.11, 13.5], [-12.81, 0.57, 13.5], [-10.05, 4.11, 13.5], [-10.74, 1.46, 14.29], [-12.12, 5.0, 14.29], [-9.83, 6.18, 15.34], [-13.03, 2.64, 15.34], [-11.43, 1.76, 16.14], [-11.43, 5.3, 16.14], [-9.14, 3.53, 16.14], [-9.14, 7.07, 16.14], [-10.52, 3.53, 16.14], [-12.34, 7.07, 16.14], [-13.03, 4.42, 16.93], [-9.83, 0.88, 16.93], [-12.12, 2.05, 17.98], [-10.74, 5.59, 17.98], [-9.14, 4.71, 18.77], [-9.14, 1.17, 18.77], [-11.43, 6.48, 18.77], [-11.43, 2.94, 18.77], [-12.81, 6.48, 18.77], [-10.05, 2.94, 18.77], [-10.74, 0.29, 19.57], [-12.12, 3.83, 19.57], [-9.83, 5.01, 20.62], [-13.02, 1.45, 20.6], [-11.42, 0.58, 21.44], [-11.4, 4.13, 21.42], [-9.14, 2.35, 21.43], [-9.14, 5.9, 21.42], [-10.52, 2.34, 21.46], [-12.34, 5.89, 21.42], [-13.01, 3.26, 22.12], [-9.84, 6.78, 22.22], [-12.14, 0.84, 23.33], [-10.74, 4.44, 23.28], [-13.65, 3.52, 23.9], [-0.07, -0.0, 23.89], [-11.41, 5.29, 24.15], [-11.51, 1.8, 24.15], [-12.79, 5.32, 24.18], [-10.12, 1.75, 24.23], [-10.66, 6.13, 24.94], [-12.22, 2.75, 24.79], [-7.98, 4.13, 46.32], [-7.98, 0.13, 46.32], [-8.22, 2.13, 45.97], [-4.47, 5.66, 46.1], [-10.08, 2.12, 45.48], [-8.15, 5.67, 45.42], [-2.24, 4.14, 45.1], [-2.25, 0.12, 45.11], [-2.52, 2.13, 44.71], [-3.24, 5.67, 44.94], [-13.24, 5.67, 44.68], [-9.76, 5.67, 44.71], [-7.16, 2.12, 44.37], [-0.24, 0.25, 44.28], [-0.23, 4.0, 44.27], [-7.02, 5.67, 44.07], [-4.34, 2.13, 44.25], [-0.74, 2.12, 44.0], [-10.82, 2.13, 43.88], [-11.5, 5.67, 43.87], [-11.85, 3.56, 43.74], [-11.85, 0.7, 43.72], [-5.81, 2.12, 43.28], [-4.0, 5.67, 43.35], [-9.58, 2.14, 42.64], [-5.78, 5.66, 42.54], [-5.92, 3.56, 42.25], [-5.92, 0.69, 42.24], [-0.77, 4.21, 42.22], [-0.8, 0.02, 42.23], [-0.96, 2.12, 42.04], [-11.02, 5.67, 41.92], [-2.78, 2.12, 41.32], [-0.96, 5.66, 41.21], [-8.75, 4.25, 40.82], [-8.75, 0.03, 40.83], [-9.05, 2.13, 40.76], [-9.79, 5.67, 40.67], [-6.0, 5.66, 40.57], [-2.57, 5.64, 40.53], [-13.52, 2.1, 40.51], [-6.67, 0.36, 40.2], [-6.67, 3.89, 40.2], [-13.53, 5.68, 39.89], [-10.77, 2.15, 39.87], [-7.34, 2.13, 39.82], [-3.55, 2.11, 39.72], [-4.29, 5.66, 39.64], [-4.59, 3.53, 39.57], [-4.59, 0.67, 39.57], [-12.38, 2.13, 39.17], [-10.56, 5.66, 39.09], [-2.32, 2.15, 38.47], [-12.36, 5.66, 38.34], [-12.59, 3.55, 38.13], [-12.62, 0.7, 38.13], [-7.25, 4.24, 38.09], [-7.21, 7.09, 38.08], [-7.47, 2.13, 37.88], [-3.8, 5.64, 37.75], [-9.27, 2.13, 37.13], [-7.45, 5.66, 37.04], [-1.53, 4.25, 36.64], [-1.53, 0.03, 36.65], [-1.83, 2.13, 36.58], [-2.57, 5.67, 36.49], [-12.49, 5.66, 36.39], [-9.06, 5.64, 36.35], [-6.3, 2.1, 36.33], [-13.16, 0.36, 36.02], [-13.16, 3.89, 36.02], [-6.31, 5.68, 35.71], [-3.55, 2.15, 35.69], [-0.11, 2.13, 35.64], [-10.04, 2.11, 35.54], [-10.78, 5.66, 35.46], [-11.08, 3.53, 35.39], [-11.08, 0.67, 35.39], [-5.16, 2.13, 34.99], [-3.33, 5.66, 34.91], [-8.81, 2.15, 34.29], [-5.13, 5.66, 34.16], [-5.36, 3.55, 33.95], [-5.39, 0.7, 33.95], [-0.03, 4.24, 33.91], [-13.7, 7.09, 33.9], [-0.25, 2.13, 33.69], [-10.29, 5.64, 33.57], [-2.05, 2.13, 32.95], [-0.22, 5.66, 32.86], [-8.02, 4.25, 32.46], [-8.02, 0.03, 32.47], [-8.32, 2.13, 32.4], [-9.06, 5.67, 32.31], [-5.27, 5.66, 32.21], [-1.83, 5.64, 32.17], [-12.79, 2.1, 32.15], [-5.94, 0.36, 31.84], [-5.94, 3.89, 31.84], [-12.8, 5.68, 31.52], [-10.04, 2.15, 31.51], [-6.61, 2.13, 31.46], [-2.81, 2.11, 31.36], [-3.56, 5.66, 31.28], [-3.79, 3.58, 31.1], [-3.94, 0.75, 31.29], [-11.65, 2.12, 30.82], [-9.82, 5.68, 30.72], [-1.55, 1.91, 30.17], [-11.6, 5.68, 29.93], [-11.82, 3.58, 29.82], [-11.88, 0.67, 29.8], [-6.76, 4.2, 29.81], [-6.98, 0.04, 29.88], [-6.79, 2.11, 29.47], [-2.94, 6.02, 29.5], [-8.13, 2.27, 28.0], [-7.09, 5.67, 28.85], [-0.71, 4.31, 28.66], [-0.76, 7.08, 27.9], [-1.07, 2.08, 28.28], [-1.79, 5.65, 28.24], [-11.72, 5.65, 27.89], [-8.62, 5.58, 28.01], [-5.41, 1.86, 28.03], [-12.36, 0.51, 27.74], [-12.52, 3.91, 27.82], [-5.77, 5.83, 27.74], [-2.83, 2.42, 27.6], [-13.14, 2.23, 27.43], [-9.09, 1.97, 26.57], [-10.07, 5.5, 26.75], [-9.65, 3.69, 25.97], [-10.58, 1.36, 27.23], [-4.29, 2.12, 26.72], [-2.76, 5.18, 26.87], [-8.52, 0.39, 25.87], [-4.59, 5.58, 26.27], [-5.01, 3.64, 25.94], [-4.13, 0.49, 25.91]], "largest_force_eV_per_A": 0.068}, "notes_on_the_results": {"warnings": ["Zn₃Mo₂O₉'s bare levels, and so the dipole, are those of its partly filled plane, and may be far from a real surface's. So may the line-up, where the crystals hardly bond.", "The joined cell has rearranged, moving an atom of O in Zn₃Mo₂O₉ by 1.8 Å, and another search could end elsewhere."]}, "run_times": ["structure search with the learned potential PET-MAD and D3 (350 atoms): 1,977 s on 16 vCPUs (AMD EPYC).", "r²SCAN+rVV10 potentials and edges of a bulk crystal in our DFT code, 2 runs (10 to 28 atoms): 4 to 9 s each on 16 vCPUs (AMD EPYC).", "HSE06 band edges of a bulk crystal in our DFT code (10 atoms): 15 s on 16 vCPUs (Intel Xeon).", "HSE06 band edges of a bulk crystal in our DFT code (28 atoms): 12 s on 60 vCPUs (AMD EPYC).", "r²SCAN+rVV10 relaxation of a slab in our DFT code, 3 runs (140 to 350 atoms): 201 to 1,417 s each on 16 vCPUs (Intel Xeon).", "r²SCAN+rVV10 single point of a slab in our DFT code (350 atoms): 281 s on 60 vCPUs (Intel Xeon).", "r²SCAN+rVV10 single point of a slab in our DFT code, 2 runs (140 to 210 atoms): 115 to 262 s each on 16 vCPUs (Intel Xeon)."]}